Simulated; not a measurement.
{"formula": "Ba4IrGa", "space_group": "C2/c", "property": "orbital make-up of the electronic states", "method": {"name": "r²SCAN, with Löwdin's projections of the states", "program": "our DFT code", "known_error": "In our tests on 61 crystals, our DFT code and VASP agreed within 0.05 eV on a centre and 1 point on a share nine times in ten, but another choice of orbitals often changes a share by 10 to 60% of itself, and typically moves a centre by 0.1 eV, or by 0.3 for an early metal's d and 0.7 for a metal's p."}, "notes": ["Our DFT code projects the states on free atoms' orbitals, made orthogonal by Löwdin's method, and our own script averages over energy, so counts and shares are approximate.", "A shell's centre is the mean energy of the middle 80% of its filled states, over all its element's atoms, and its marks are the means around their 10% and 90% points. Its count includes its share of the bonds, so a formally empty shell has one too.", "Energies are from the Fermi level, and states are counted down to −12 eV, or −17 for Ba 5p, Ga 4s and Ga 4p. A shell may have gaps between its marks, so its centre is a mean and needn't be a level. Weight in a distant band can pull a mark far out, and the centre too.", "Densities of states are of both spins, and are converged to about 5%, except beside narrow peaks and in dips. Those at the Fermi level are averaged over about 0.1 eV, so beside a steep edge they take in its tail.", "The rest of the states lies in shells that aren't named, such as most elements' outer s, or in no orbital, as between the atoms. Most metals' empty p shells aren't projected on, so their neighbours' counts and shares take in part of that weight.", "The empty d shell of Ba is projected on for the shares, and not for the counts.", "The d shell of Ba is wide enough to take in part of the neighbours' states, so its weight at the Fermi level can be too high.", "These states are calculated without spin–orbit coupling, which would split Ba 5p and Ir 5d."], "caution": "The crystal's structure or ground state is in some doubt; see the notes after the results.", "values": {"filled_shells": {"Ba 5p": {"electrons_per_atom": 6.0, "centre_eV": -14.15, "lower_mark_eV": -14.6, "upper_mark_eV": -13.7}, "Ir 5d": {"electrons_per_atom": 8.8, "centre_eV": -1.93, "lower_mark_eV": -2.3, "upper_mark_eV": -1.3}, "Ga 4s": {"electrons_per_atom": 1.7, "centre_eV": -5.4, "lower_mark_eV": -5.6, "upper_mark_eV": -4.5}, "Ga 4p": {"electrons_per_atom": 3.3, "centre_eV": -0.67, "lower_mark_eV": -2.9, "upper_mark_eV": -0.2}}, "states_at_the_fermi_level_per_eV_per_atom": 0.38, "mean_states_per_eV_per_atom_in_ranges_from_the_fermi_level": {"−1.5 to 0 eV": 0.74, "−0.3 to 0 eV": 0.66, "0 to 0.3 eV": 0.67, "0 to 1.5 eV": 0.97}, "shares_at_the_fermi_level_percent": {"Ba 5d": 55, "Ga 4p": 25, "Ir 5d": 6, "the rest": 14}, "states_at_the_fermi_level_per_eV_per_atom_of_its_element": {"Ba 5d": 0.31, "Ir 5d": 0.13, "Ga 4s": 0.009, "Ga 4p": 0.56}}, "structure": {"cell": {"a": 9.206, "b": 14.404, "c": 7.438, "beta": 104.81}, "sites": [["Ba", "8f", 0.1062, 0.1602, 0.0245], ["Ba", "8f", 0.209, 0.4291, 0.4397], ["Ir", "4e", 0, 1.0029, 0.25], ["Ga", "4e", 0, 0.6393, 0.25]], "relaxed_in": "r²SCAN", "starting_structure": "a guess, made by putting other elements into a known structure and scaling its cell"}, "ground_state": {"method": "r²SCAN", "program": "our DFT code", "energy_above_hull_meV_per_atom": 91, "magnetic_order": "ferrimagnetic", "kind_of_order_is_decided_in_this_method": false}, "notes_on_the_results": {"notes": ["Within 1.5 eV of the Fermi level the density of states, per eV and atom and averaged over about 0.1 eV, is highest (1.22) at +1.20 eV. Within 1.5 eV of the Fermi level it is lowest (0.18) at −1.45 eV.", "The remaining notes are on the crystal's structure and ground state.", "The crystal's relaxation moved far from the starting structure.", "The magnetic order is undecided, since the lowest states are too close to rank with confidence. DFT often gives a metal weak moments that the real one lacks, so this one's may not be real."]}, "run_times": {"this_property": ["Our DFT code, r²SCAN single point with density of states, 4 runs (12 atoms, 5×5×5 k-mesh, 9×9×9 k-mesh for the density of states, spin-polarised): 3.0 to 3.6 min each on 16 vCPUs, summing to 13 min.", "Of these, the runs added for the analysis of the shells (methods run: r²SCAN) used 1.7 vCPU-hours.", "Of these, the runs added for the analysis of the Fermi level (methods run: r²SCAN) used 1.9 vCPU-hours.", "A calculation may also rest on runs that weren't added for it."]}}